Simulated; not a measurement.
{"material": "P6₃/mmc Hf(10-10) on I4/m CsAgO(100)", "family": "metals on semiconductors and insulators", "design": {"substrate": "CsAgO", "film": "Hf", "fit": 1}, "method": "One abrupt interface between two stoichiometric slabs in vacuum, at 0 K, with the film strained to the substrate. Indices are on the axes of each space group's standard setting. Each crystal was relaxed beforehand in r²SCAN+rVV10 in VASP. The learned potential PET-MAD ranked its faces and endings, and with D3 chose the arrangement, and but for magnetic metals and some other magnets set the film's thinning and inner displacements and each slab's far face, which DFT holds as they are. r²SCAN+rVV10 in our DFT code (PAW, 480 eV, dipole correction) relaxed up to 6 Å on each side of the interface, and the same atoms of each slab alone, for up to three pairs of endings. The values are those of the pair with the highest work of separation less the cost of its two cuts, which is the potential's less what the bare slabs gain in DFT. Band edges are those of the unstrained bulk crystals in HSE06, plus any spin–orbit shift from r²SCAN in VASP, lined up by the atoms' potentials in each slab's middle, and followed to the interface along any field there.", "check_against_measurements": {"summary": "The barriers were compared with published measurements on 249 pairs, whatever face was measured and with a pair's two barriers related by its measured gap, and were 0.45 eV off for electrons and 0.53 for holes (root mean square), with the largest misses on wide gaps. Their differences between two substrates under one metal beat predicting none, though for electrons only narrowly without the gaps of over 5 eV, but those between two metals on one substrate didn't: they were 0.44 eV off against 0.38, though 70% of those measured at 0.2 eV or more had the right sign. The works were compared with those of 62 pairs, mostly from liquid drops on ceramics or glass and then raised by 28% (the median by which the solid metals' calculated surface energies exceed their liquids' measured surface tensions), and were 0.76 J/m² too high on average, most of all on nitrides, SiC and diamond, and their differences were worse than predicting none (1.04 against 0.54 J/m²). The dipole is unchecked. Where two metals' barriers were calculated to differ by 0.65 eV or more, the measured difference was typically a third of that, so a ranking of metals is the calculation's, and may not hold in real contacts. The 25 electron barriers that were calculated at 0.6 eV or less, with 1.5 eV or more for holes, were 0.5 eV too low on average. About a fifth of the library was added after this comparison: most of its magnets, ordered alloys and semimetals, every crystal of over 24 atoms, and those with Pr, Nd or a noble gas. Eleven electron barriers with those metals, seven of them Cr's, were then 0.77 eV off, or 0.43 without Cr on BN, which was 2.2 eV too low. Three more were stopped unfinished.", "properties": {"electron barrier": {"bar": "missed, with an error in a change of substrate of 0.63 eV, against a bar of 0.40 and 1.31 for predicting no change", "least_change_taken_as_resolved": "0.65 eV"}, "hole barrier": {"bar": "missed, with an error in a change of substrate of 0.80 eV, against a bar of 0.40 and 1.71 for predicting no change", "least_change_taken_as_resolved": "0.8 eV"}}, "failed": {"a barrier's change between two metals on one substrate": "an error of 0.44 eV, against a bar of 0.40 and 0.38 for predicting no change", "work of separation": "an error in a change of 1.04 J/m², against a bar of 0.45 and 0.54 for predicting no change"}}, "known_limit": "Against measurements of liquid metals on crystals with a gap, this method's works of separation did worse than predicting no change. They are those of ideal, clean faces, and can be many times the measured ones, above all on diamond, SiC and nitrides. Our DFT code often warns that a k-mesh, which is shifted off Γ, lacks the crystal's symmetry. For 107 bulk crystals with that warning, the HSE06 gaps were within 0.1 eV of VASP's. Its effect on the slabs is untested.", "warnings": ["Nothing tests how far the two crystals would react in time, or whether this interface could be grown. Other faces, endings or oxygen contents can give very different values."], "caution": "Some of these results are doubtful; see the notes after them.", "substrate": {"formula": "CsAgO", "space_group": "I4/m", "lattice_lengths_A": [10.12, 10.12, 6.149], "face": "(100)", "cells_in_the_ending": 1, "outer_planes_before_relaxing": "CsO, Ag₂ at 1.6 Å", "on_the_relaxed_bare_face": "each element's outermost atom lies at a depth of 0.0 Å for Cs, 0.4 Å for O and 1.8 Å for Ag", "hse06_gap_eV": 2.73, "r2scan_rvv10_gap_without_spin_orbit_coupling_eV": 1.8, "spin_orbit_coupling_included": true, "bare_ionisation_energy_eV": 3.75, "bare_electron_affinity_eV": 1.02}, "film": {"formula": "Hf", "space_group": "P6_3/mmc", "lattice_lengths_A": [3.183, 3.183, 5.022], "face": "(10-10)", "cells_in_the_ending": 1, "outer_planes_before_relaxing": "Hf, Hf at 0.9 Å, Hf at 2.8 Å", "note": "The lattice lengths are the unstrained crystal's, and the bare levels the strained film's.", "bare_work_function_eV": 3.9}, "fit": "4 cells of Hf(10-10) on 1 of CsAgO(100), with [1-210] along [001], in 62.2 Å² and 88 atoms; the film is strained by +0.8% and −3.4% in the plane and +1.3% along its normal", "values": {"electron_barrier_eV": 0.8, "hole_barrier_eV": 1.94, "work_of_separation_J_per_m2": 2.16, "shortest_distance_across_A": 2.04, "interface_dipole_eV": 2.09}, "standard_errors": {}, "definitions": {"electron_barrier_eV": "The substrate's conduction edge less the Fermi level.", "hole_barrier_eV": "The Fermi level less the substrate's valence edge.", "work_of_separation_J_per_m2": "The energy to part the interface into two relaxed slabs, with the film still strained.", "shortest_distance_across_A": "The shortest distance between an atom of the substrate and one of the film.", "interface_dipole_eV": "How far joining raises the film's levels against the substrate's, from where a common vacuum level puts them."}, "search": ["the learned potential PET-MAD, with D3's dispersion, relaxed 32 placings, and has a work of separation of 2.24 J/m² for this one", "CsAgO ends, before relaxing and in one cell of its face, in CsO, Ag₂ at 1.6 Å", "Hf ends, before relaxing and in one cell of its face, in Hf, Hf at 0.9 Å, Hf at 2.8 Å"], "other_endings": [], "bonding": "shortest distance across 2.04 Å (Hf–O, the film's atom first); contacts within 1.17 times their covalent radii and 0.7 Å of both atoms' shortest: Hf–O 4.8 per nm² at 2.04–2.15 Å, Hf–Ag 8.0 per nm² at 2.75–3.11 Å", "structure": {"cell_A": [[6.149, 0.0, 0.0], [0.0, 10.12, 0.0], [0.0, 0.0, 48.0]], "symbols": "Cs O Ag Ag O Cs Cs O Ag Ag Cs O O Cs Ag Ag O Cs Cs O Ag Ag Cs O O Cs Ag Ag O Cs Cs O Ag Ag Cs O O Cs Ag Ag O Cs Cs O Ag Ag O Cs Hf Hf Hf Hf Hf Hf Hf Hf Hf Hf Hf Hf Hf Hf Hf Hf Hf Hf Hf Hf Hf Hf Hf Hf Hf Hf Hf Hf Hf Hf Hf Hf Hf Hf Hf Hf Hf Hf Hf Hf", "substrate_atoms": 48, "positions_from_the_learned_potential_A": [[3.07, 5.05, 6.75], [6.15, 5.06, 7.24], [6.14, 6.53, 8.64], [0.0, 3.6, 8.65], [6.15, 7.93, 10.12], [3.07, 8.15, 10.07], [3.08, 1.96, 10.07], [6.14, 2.19, 10.12], [6.15, 6.51, 11.57], [6.15, 3.62, 11.57], [0.0, 10.12, 11.96], [3.07, 10.11, 12.21], [6.14, 5.06, 13.02], [3.07, 5.07, 13.12], [3.07, 1.44, 13.67], [3.07, 8.67, 13.68], [3.07, 2.89, 15.11], [6.15, 3.06, 15.12], [0.0, 7.06, 15.13], [3.07, 7.23, 15.14], [3.07, 1.45, 16.57], [3.07, 8.68, 16.58], [3.07, 5.05, 17.13], [0.0, 5.05, 17.29], [3.07, 0.01, 18.02], [6.15, 0.01, 18.18], [0.0, 6.5, 18.73], [0.0, 3.61, 18.74], [0.0, 7.95, 20.17], [3.07, 8.12, 20.18], [3.07, 2.0, 20.19], [0.0, 2.17, 20.2], [0.0, 6.51, 21.63], [6.15, 3.62, 21.64], [6.12, 10.07, 22.14], [3.0, 9.72, 22.65], [6.12, 5.09, 23.07], [3.14, 5.02, 23.15], [3.32, 1.21, 23.86], [2.55, 8.33, 24.09], [3.55, 2.84, 25.01], [0.64, 3.65, 25.25], [5.3, 6.91, 25.59], [2.14, 6.91, 25.53], [3.97, 2.67, 27.05], [2.15, 6.39, 27.62], [4.12, 9.64, 28.29], [1.23, 0.27, 26.4], [4.09, 1.05, 41.25], [2.56, 3.58, 40.29], [2.56, 1.05, 38.56], [1.03, 3.58, 37.52], [4.1, 1.05, 35.75], [2.57, 3.58, 34.74], [2.55, 1.05, 32.95], [1.02, 3.59, 31.92], [4.09, 1.15, 29.71], [2.55, 3.73, 29.17], [4.09, 6.11, 41.25], [2.56, 8.64, 40.29], [2.56, 6.11, 38.56], [1.03, 8.64, 37.52], [4.1, 6.11, 35.75], [2.57, 8.64, 34.74], [2.57, 6.1, 32.97], [1.03, 8.6, 31.97], [4.09, 6.18, 30.26], [2.59, 8.63, 29.26], [1.02, 1.05, 41.25], [5.63, 3.58, 40.29], [5.64, 1.05, 38.56], [4.1, 3.58, 37.52], [1.03, 1.05, 35.75], [5.64, 3.58, 34.74], [5.65, 1.06, 32.96], [4.1, 3.55, 31.86], [1.02, 1.05, 30.3], [5.61, 3.65, 29.18], [1.02, 6.11, 41.25], [5.63, 8.64, 40.29], [5.64, 6.11, 38.56], [4.1, 8.64, 37.52], [1.03, 6.11, 35.75], [5.64, 8.64, 34.74], [5.63, 6.1, 32.99], [4.11, 8.72, 31.92], [0.98, 6.12, 30.22], [5.64, 8.63, 29.25]], "relaxed_positions_A": [[3.07, 5.05, 6.75], [6.15, 5.06, 7.24], [6.14, 6.53, 8.64], [0.0, 3.6, 8.65], [6.15, 7.93, 10.12], [3.07, 8.15, 10.07], [3.08, 1.96, 10.07], [6.14, 2.19, 10.12], [6.15, 6.51, 11.57], [6.15, 3.62, 11.57], [0.0, 10.12, 11.96], [3.07, 10.11, 12.21], [6.14, 5.06, 13.02], [3.07, 5.07, 13.12], [3.07, 1.44, 13.67], [3.07, 8.67, 13.68], [3.07, 2.89, 15.11], [6.15, 3.06, 15.12], [0.0, 7.06, 15.13], [3.07, 7.23, 15.14], [3.07, 1.45, 16.57], [3.07, 8.68, 16.58], [3.07, 5.05, 17.13], [0.0, 5.05, 17.29], [3.07, 0.01, 18.02], [6.15, 0.01, 18.18], [0.0, 6.5, 18.73], [0.0, 3.61, 18.74], [0.0, 7.95, 20.17], [3.07, 8.12, 20.18], [3.07, 2.0, 20.19], [0.0, 2.17, 20.2], [0.0, 6.51, 21.63], [6.15, 3.62, 21.64], [6.3, 10.06, 22.13], [3.34, 9.86, 22.36], [6.13, 5.08, 23.08], [3.06, 5.09, 23.48], [3.36, 1.28, 23.69], [3.09, 8.52, 23.91], [3.15, 2.7, 25.08], [0.23, 3.22, 25.13], [5.81, 6.9, 25.53], [2.68, 7.35, 25.54], [3.66, 2.92, 27.12], [2.59, 6.56, 27.6], [3.85, 9.95, 28.44], [1.69, 0.11, 26.3], [3.84, 1.39, 41.25], [2.31, 3.92, 40.29], [2.31, 1.39, 38.56], [0.78, 3.92, 37.51], [3.85, 1.39, 35.75], [2.32, 3.92, 34.74], [2.31, 1.4, 32.92], [0.77, 3.95, 31.92], [3.84, 1.46, 29.84], [2.31, 4.02, 29.24], [3.84, 6.45, 41.25], [2.31, 8.98, 40.29], [2.31, 6.45, 38.56], [0.78, 8.98, 37.51], [3.85, 6.45, 35.75], [2.32, 8.98, 34.74], [2.33, 6.44, 32.95], [0.77, 8.93, 32.01], [3.89, 6.5, 30.27], [2.31, 8.93, 29.34], [0.77, 1.39, 41.25], [5.38, 3.92, 40.29], [5.39, 1.39, 38.56], [3.85, 3.92, 37.51], [0.78, 1.39, 35.75], [5.39, 3.92, 34.74], [5.4, 1.41, 32.93], [3.85, 3.87, 31.88], [0.77, 1.41, 30.25], [5.36, 3.95, 29.22], [0.77, 6.45, 41.25], [5.38, 8.98, 40.29], [5.39, 6.45, 38.56], [3.85, 8.98, 37.51], [0.78, 6.45, 35.75], [5.39, 8.98, 34.74], [5.38, 6.44, 32.97], [3.86, 8.99, 32.02], [0.78, 6.44, 30.13], [5.42, 8.95, 29.27]], "largest_force_eV_per_A": 0.038}, "notes_on_the_results": {"warnings": ["The joined cell has rearranged, moving an atom of Cs in CsAgO by 2.6 Å, and another search could end elsewhere.", "The crystals have begun to react or mix, and the values include that. These atoms have lost at least half of their shortest bonds to their own crystal, and are bonded to the other: 2 Ag of CsAgO (from O to Hf) and 1 O of CsAgO (from Ag to Hf)."]}, "run_times": ["structure search with the learned potential PET-MAD and D3 (88 atoms): 211 s on 16 vCPUs (AMD EPYC).", "r²SCAN+rVV10 potentials and edges of a bulk crystal in our DFT code (12 atoms): 8 s on 16 vCPUs (AMD EPYC).", "HSE06 band edges of a bulk crystal in our DFT code (12 atoms): 19 s on 16 vCPUs (AMD EPYC).", "r²SCAN+rVV10 relaxation of a slab in our DFT code, 4 runs (40 to 88 atoms): 45 to 2,811 s each on 16 vCPUs (AMD EPYC, Intel Xeon).", "r²SCAN+rVV10 single point of a slab in our DFT code, 3 runs (40 to 88 atoms): 71 to 449 s each on 16 vCPUs (AMD EPYC)."]}